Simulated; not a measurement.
{"formula": "MgSb2F12", "space_group": "P-1", "property": "lattice thermal conductivity", "of": {"temperature_K": 600}, "method": {"name": "the phonons' Boltzmann equation with three-phonon, four-phonon and isotope scattering, and wave-like tunnelling between branches, on forces from r²SCAN+rVV10", "program": "The DFT code, phono3py 4.13 and FourPhonon 1.3, with our own scripts for the force constants", "known_error": "Our test against measurement left out runs that failed such a check."}, "notes": ["The crystal is taken as perfectly ordered, and any mixing of its elements on one kind of site, as in a solid solution, would usually lower the conductivity, and greatly if their masses differ widely.", "An element's sites are numbered in the order in which the structure lists them.", "Wavevectors q are in the reciprocal axes of the conventional cell.", "The values leave out spin–orbit coupling.", "The remaining notes are on the crystal's structure and ground state.", "The gap of a halide in r²SCAN+rVV10 is typically 25 to 35% too narrow, by our tests."], "caution": "Some of these results are doubtful; see the notes after them.", "structure": {"cell": {"a": 4.933, "b": 5.337, "c": 8.507, "alpha": 74.33, "beta": 89.59, "gamma": 63}, "sites": [["Mg", "1a", 0, 0, 0], ["Sb", "2i", 0.2654, 0.5104, 0.7337], ["F", "2i", 0.0092, 0.7339, 0.8724], ["F", "2i", 0.0345, 0.2604, 0.4468], ["F", "2i", 0.0737, 0.26, 0.807], ["F", "2i", 0.4502, 0.7464, 0.0636], ["F", "2i", 0.4575, 0.7456, 0.7112], ["F", "2i", 0.4617, 0.7467, 0.3708]], "relaxed_in": "r²SCAN+rVV10", "starting_structure": "a guess, made by putting other elements into another crystal's structure, and relaxing or resizing it with learned potentials"}, "values": {"conductivity_W_per_m_K": null}, "ground_state": {"method": "r²SCAN+rVV10", "program": "dft", "energy_above_hull_meV_per_atom": 0, "magnetic_order": "none"}, "notes_on_the_results": {"notes": ["The conductivity isn't settled, since much of the heat would pass by tunnelling between modes, which this method overestimates in a crystal of weakly bound layers, chains or molecules.", "The solution itself came to 1.01 W/(m K), as a mean over directions. That and the figures below may be far off, and count as no values. The force constants were fitted to the forces in 142 randomly displaced supercells, with Born charges found by perturbation theory with r²SCAN.", "By direction, the solution came to 1.03 W/(m K) along a, 1.20 along b and 0.80 along c, and its principal values are 0.75, 1.04 and 1.23. The lowest lies 9° from the normal to a and b. The lowest isn't settled, since much of it is tunnelling between modes, which this method overestimates across weakly bound layers or chains.", "The heat capacity is 3.06 MJ/(m³ K). In displacements as large as classical thermal motion's, the cubic forces are 24% of the harmonic ones. The strongest bonds set that figure, which says little of a loosely held atom. Over all the modes, most of which carry little heat, the phonons' widths are on average 7.9% of their frequencies, and would be 4.4% without four-phonon scattering. Four-phonon collisions make 29% of the scattering of those that carry the heat.", "Half of the heat is carried by phonons below 45 cm⁻¹, and nine tenths below 251, in a spectrum that reaches 725 and whose widest gap runs from 425 to 511. Half is carried by free paths of over 4.4 nm, in modes that hold 0.93% of the heat capacity. Half is carried by phonons that are faster than 2.0 km/s, and half by those that live longer than 2.1 ps. These medians follow whichever modes still carry the heat, so more scattering can raise them.", "By frequency, in steps of 50 cm⁻¹ from zero, the shares of the heat are 54, 28, 3, 1, 3, 4 and 1%, with 5% above 350. By branch, counted from the lowest at each wavevector, the first 6 carry 23, 28, 26, 3, 2 and 1%, and the other 39 together 18%.", "These are the 8 modes with the largest shares of the heat on this mesh of 495 wavevectors, each with its number of equivalent wavevectors, its frequency, speed and lifetime, and their joint share: branch 3 at q = (0, 1/9, 0), ×2, 33 cm⁻¹, 3.9 km/s, 7.9 ps, 3.2%; branch 3 at q = (1/11, 1/9, 0), ×2, 31 cm⁻¹, 3.9 km/s, 6.3 ps, 2.6%; branch 2 at q = (1/11, 1/9, 0), ×2, 17 cm⁻¹, 2.4 km/s, 12 ps, 1.8%; branch 3 at q = (1/11, 0, 0), ×2, 24 cm⁻¹, 3.4 km/s, 6.2 ps, 1.8%; branch 2 at q = (0, 1/9, 0), ×2, 19 cm⁻¹, 2.5 km/s, 11 ps, 1.8%; branch 1 at q = (1/11, 0, 0), ×2, 14 cm⁻¹, 2.2 km/s, 12 ps, 1.5%; branch 2 at q = (1/11, 0, 0), ×2, 15 cm⁻¹, 2.4 km/s, 10 ps, 1.4%; branch 3 at q = (0, 1/9, 1/5), ×2, 37 cm⁻¹, 3.8 km/s, 3.2 ps, 1.3%. The modes nearest Γ also stand for the longer waves that the mesh misses, so their shares, and those of the lowest frequencies, depend on the mesh. The four-phonon rates are sampled at random, so the lifetime and share of a mode that is scattered mostly that way can be far off.", "It would be 32% higher without four-phonon scattering, the same with one isotope of each element, and the same by relaxation times, which treat every collision as resisting the flow. Tunnelling between modes gives 43% of it, or 0.43 W/(m K), which is left out of the shares of the heat above. Our own correction for the longest sound waves, which phono3py's mesh samples poorly, gives 8% of the conductivity. In grains of 100 nm, whose walls scatter every phonon, it is 0.96 W/(m K), or 95% as much. That includes 0.43 W/(m K) of tunnelling, which was calculated again with the walls' scattering added to the modes' widths. Of the heat in those grains, tunnelling aside, half is carried below 49 cm⁻¹ and nine tenths below 259, and the lowest three branches carry 74%. Tunnelling isn't calculated again for the mean values without four-phonon scattering and with one isotope of each element, but is held at 0.43 W/(m K).", "By the fitted force constants, the lowest optical mode at Γ is 81 cm⁻¹, with 54% of its kinetic energy on F (22% on F5) and 46% on Sb; and the lowest mode of the waves that double the cell, at q = (0, 0, 1/2), is 34 cm⁻¹, moving the atoms mostly along b, with 49% of its kinetic energy on Sb and 46% on F (12% on F4). Under 40 cm⁻¹ the fit can be off by tens of cm⁻¹, and can hide a weak instability. A mode can be low because its atoms are heavy, so these shares needn't show which atom is held most loosely.", "At 600 K its phonons are strongly damped. Heat then also shifts their frequencies, which is left out, and can change the value by a third or more.", "A separate calculation of its harmonic spectrum, by frozen waves, found no imaginary mode at its own wavevectors."]}, "run_times": {"this_property": ["Drawing of randomly displaced supercells: 3 s on 4 vCPUs (AMD EPYC).", "r²SCAN+rVV10 single point, 132 runs: from 5 s (45 atoms, 2×2×2 k-mesh) to 17 s (75 atoms, 2×2×2 k-mesh) on 16 vCPUs (AMD EPYC), summing to 20 min.", "r²SCAN+rVV10 single point, 14 runs (45 atoms, 6 k-points): 13 to 16 s each on 4 vCPUs (AMD EPYC), summing to 3.4 min.", "r²SCAN DFPT permittivity and Born charges with their ground state (15 atoms, 60 k-points, further k-points of its own for the field's response): 12 s on 16 vCPUs (AMD EPYC).", "phono3py and FourPhonon, phonon Boltzmann transport with three-phonon scattering and randomly sampled four-phonon processes, after a fit of force constants to given forces (15 atoms, 495 three-phonon q-points): 11 min on 16 vCPUs (AMD EPYC).", "Together these used 8.4 vCPU-hours."]}}